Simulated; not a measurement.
{"film": "amorphous In–Ga–Zn oxide (In:Ga:Zn = 10:1:1)", "defect": "an oxygen vacancy", "series": "Oxygen vacancies in amorphous In–Ga–Zn oxide (In:Ga:Zn = 10:1:1), from site to site", "method": "Plane-wave PAW DFT in our DFT code, at the one k-point (¼, ¼, ¼) and at the film's own fixed lattice. r²SCAN found the structures, with the middle of a smooth cutoff at 330 eV in the searches and then at 540 eV. HSE06, DD-PBE0 and HISS are single points at those structures, at 510 eV. DD-PBE0 has 1/ε∞ = 0.25 of exact exchange, by the film's calculated ε∞, and HISS is a double range-separated hybrid. An even number of electrons was relaxed without spin, and then tested for a lower magnetic state in r²SCAN, but in the hybrids only at saddles with a narrow gap. \"HSE06, relaxed\" is no single point, but has each structure converged again in HSE06. At each charge DFT relaxed starting structures about the site, and for a full shell that stayed there a learned potential proposed more. The lowest form at the site was taken, which needn't be the lowest in the cell. Where hops were searched, it then settled, step by step, into any lower minimum that it reaches with its electrons kept, either over less than 0.2 eV or, if that minimum is no hop away, by a way no higher than its lowest hop. Values are for the settled form unless they say otherwise. A vacancy lies at that O site of the perfect film which is left over when all O are matched to those by the least movement, so it can move while trapped electrons stay on some of the same metals. An ionised one often settles at another site, and its main level then includes that move. Annealing, which wasn't done, would let an ionised one find lower sites and the glass close up further about it, and so raise its levels. A hop moves an O or H by over 1.5 Å to another site, or changes what an H is bonded to. It keeps any trapped electrons at every minimum and saddle on its way, and in r²SCAN has a barrier back of at least 0.15 eV. Its barrier is r²SCAN's highest saddle over the start, with no zero-point energy or correction for images. Where it has several, those within 0.1 eV of that one were tested too, and some lower ones, as where its prefactor is large. Its rate adds the waiting time over any of them that lengthens the wait by a quarter or more in some method. An untested one may still be the slowest. A rate is along that one way, and counts no time in any minimum but the start. A hop's end may fall further. A single hop may be undone, so these aren't the activation energies of diffusion. Climbing-image nudged elastic bands (NEBs) ran towards the likeliest neighbouring minima. A saddle was sought at each hump, and any that converged was relaxed down both sides, until saddles, or NEBs with no hump, joined the two ends, or a few rounds had run. The lowest hops found are given, with each sort of end in turn. Rates are from harmonic transition-state theory with quantum modes and no thermal expansion, times Skodje and Truhlar's tunnelling factor for a parabolic barrier. A prefactor is one saddle's rate divided by exp(−barrier/kT), so it includes the zero-point energy, which the barrier leaves out. Every method's rate has r²SCAN's prefactor, in which any other mode within 15 cm⁻¹ of zero counts as 15. The modes are the whole cell's, at the lower cutoff. Structures and charges are r²SCAN's. In, Ga and Zn count as bonded to O within 2.65, 2.35 and 2.5 Å, and to H within 2.45, 2.2 and 2.25. A bond to O is broken or made if it passes that by 0.15 Å on both sides. Coordinates are in Å from the O, the vacant site, the H or the middle of two H.", "film's_making": "The film is modelled by 7 cubic, periodic and stoichiometric cells of 177 atoms, with no surface and no hydrogen of their own. A learned potential cooled each from a melt, at 30 K/ps from 1,900 to 700 K, at no pressure. Most compositions were cooled more slowly, but those like this one then tend to crystallise. 1 more of this film's cells was dropped for beginning to crystallise. r²SCAN relaxed the cells to zero pressure, though a cube keeps a shear stress of about 1 GPa, and aged them: it put a vacancy (neutral, and +2) or a proton at each O, or a hydride beside each metal atom, relaxed, undid that and relaxed again, and kept any form that was over 0.04 eV lower with no O–O or metal–metal bond. A wider search can still find lower ones. A sputtered or ALD film isn't made so, and its structure may differ.", "known_errors": "At 34 sites r²SCAN's search was repeated with twice the effort and another seed. Of their 50 lowest barriers, 37 stayed within 0.05 eV. The rest moved by a median of 24%, and three several-fold, mostly as the defect began in another form. At the full cutoff and with opposite finite differences, 12 hops' r²SCAN prefactors moved by 0.08 of a decade (root mean square; 20%), but the harmonic approximation itself wasn't tested. Converged again in cells eight times as large, in r²SCAN at the lower cutoff, 61 barriers moved by 0.10 eV (root mean square; 12% of their mean), and most where the defect rearranges the film widely. Nine more had saddles whose filled level lay over r²SCAN's conduction edge or within 0.3 eV of it, and at least four of those ionised. Even with their electrons kept at the defect, the nine fell by 25% on average (17% in HSE06 at those structures), and two by over 75%. At the same structures, 31 r²SCAN barriers differed in VASP by 0.05 eV (root mean square; 6%). Against the RPA at the same structures, 36 barriers of defects with H were on average 12% lower in r²SCAN, and 7 to 8% in HSE06 and DD-PBE0, while HISS's scattered by 12%. For 24 of bare vacancies, the root mean square difference was 5% in HSE06 and DD-PBE0, 10% in r²SCAN and 14% in HISS. ", "lab_check": "We found no measured barrier or rate that is known to be this defect's, so these values are unchecked. Models of films' anneals and transistors' drift that were built on like calculations have missed their tests against measurements.", "cell": {"atoms": "In60 Ga6 Zn6 O105", "side_Å": 13.36, "film's_density_g/cm³": 6.57}, "site": "cell 4, site 130 (In2Ga), an O that was chosen at random, apart from its cell's others", "charges": [{"charge": "+2", "start": {"vacant_O_site_in_the_perfect_film,_which_isn't_the_chosen_one": {"its_metals_(and_how_many_O_each_has)": "Zn at 2.08 Å (5 O), In at 2.10 Å (6 O), In at 2.11 Å (6 O), In at 2.21 Å (5 O)", "Bader_charge_e": -1.3, "electron's_potential_energy_over_the_mean_at_O_eV": 0.42}}, "search": "30 relaxations at neighbouring places, 80 NEBs and 98 saddles", "hops": [{"hop": "the vacancy moves", "saddles_on_the_way": 3, "film's_change": {"furthest_move": "O by 2.03 Å", "move_over_0.5_Å": "9 O and 3 In", "bonds_broken": "8 In–O and 1 Zn–O", "bonds_made": "7 In–O and 1 Zn–O"}, "saddle": {"its_unstable_mode_moves_most": "O", "moving_O's_metals": "Zn at 1.93 Å (4 O), In at 2.08 Å (4 O), Zn at 2.31 Å (5 O), In at 2.33 Å (6 O)", "atoms_within_3.5_Å_of_the_moving_O_xyz": "O 0.00 0.00 0.00; Zn -1.61 -1.04 0.21; In 1.27 0.19 1.64; Zn -0.92 2.05 0.53; In 1.42 0.86 -1.65; O 2.30 1.39 0.29; O 0.17 2.59 -1.05; O -2.41 -0.20 -1.49; In 0.92 -2.44 -1.26; O -0.28 1.23 2.65; O -0.97 -2.76 -0.49; O 2.03 -1.09 -2.36; O 1.87 -1.53 2.46; O -2.43 -1.64 1.89", "imaginary_wavenumber_cm⁻¹": 105}, "end": {"metals_about_the_emptied_site": "In4"}, "end_over_the_start_eV": {"r²SCAN": 0.83, "HSE06": 0.8, "DD-PBE0": 0.81, "HISS": 0.89, "HSE06, relaxed": 0.78}, "barrier_eV": {"r²SCAN": 1.08, "HSE06": 1.06, "DD-PBE0": 1.07, "HISS": 1.17, "HSE06, relaxed": 1.02}, "barrier's_range_across_methods": {"eV": 0.16, "percent_of_their_mean": 14}, "zero-point_change_eV": -0.02, "rates": {"100 °C": {"prefactor_THz": 15.0, "log10_of_the_rate_per_second": {"r²SCAN": -1.4, "HSE06": -1.1, "DD-PBE0": -1.3, "HISS": -2.7, "HSE06, relaxed": -0.6}, "range_in_decades": 2.1}, "250 °C": {"prefactor_THz": 15.0, "log10_of_the_rate_per_second": {"r²SCAN": 2.8, "HSE06": 3.0, "DD-PBE0": 2.9, "HISS": 1.9, "HSE06, relaxed": 3.4}, "range_in_decades": 1.5}, "400 °C": {"prefactor_THz": 15.0, "log10_of_the_rate_per_second": {"r²SCAN": 5.1, "HSE06": 5.3, "DD-PBE0": 5.2, "HISS": 4.4, "HSE06, relaxed": 5.5}, "range_in_decades": 1.2}}}, {"hop": "the vacancy moves", "saddles_on_the_way": 6, "film's_change": {"furthest_move": "O by 3.49 Å", "move_over_0.5_Å": "9 O, 2 In and 1 Zn", "bonds_broken": "10 In–O and 1 Zn–O", "bonds_made": "8 In–O and 2 Zn–O"}, "saddle": {"its_unstable_mode_moves_most": "O", "moving_O's_metals": "In at 2.00 Å (4 O), In at 2.22 Å (6 O), In at 2.25 Å (6 O)", "atoms_within_3.5_Å_of_the_moving_O_xyz": "O 0.00 0.00 0.00; In 1.47 -1.24 0.56; In -1.14 1.53 1.13; In 0.46 1.23 -1.83; O -0.30 2.72 -0.44; O -1.57 -0.12 2.40; O -2.66 1.13 -0.22; In -1.97 -1.75 1.31; O 2.18 -1.83 -1.23; O -1.32 0.67 -2.83", "imaginary_wavenumber_cm⁻¹": 50}, "end": {"metals_about_the_emptied_site": "In4"}, "end_over_the_start_eV": {"r²SCAN": 0.44, "HSE06": 0.31, "DD-PBE0": 0.32, "HISS": 0.24, "HSE06, relaxed": 0.3}, "barrier_eV": {"r²SCAN": 1.16, "HSE06": 1.08, "DD-PBE0": 1.09, "HISS": 1.09}, "barrier's_range_across_methods": {"eV": 0.08, "percent_of_their_mean": 7}, "zero-point_change_eV": 0.02, "rates": {"100 °C": {"prefactor_THz": 2.9, "log10_of_the_rate_per_second": {"r²SCAN": -3.2, "HSE06": -2.1, "DD-PBE0": -2.3, "HISS": -2.2}, "range_in_decades": 1.1}, "250 °C": {"prefactor_THz": 3.5, "log10_of_the_rate_per_second": {"r²SCAN": 1.4, "HSE06": 2.1, "DD-PBE0": 2.0, "HISS": 2.1}, "range_in_decades": 0.8}, "400 °C": {"prefactor_THz": 3.8, "log10_of_the_rate_per_second": {"r²SCAN": 3.9, "HSE06": 4.5, "DD-PBE0": 4.4, "HISS": 4.4}, "range_in_decades": 0.6}}, "notes": ["At the saddle, relaxing in HSE06 led to another structure, with a move of 0.9 Å, so that has no value."]}, {"hop": "the vacancy moves", "saddles_on_the_way": 4, "at_the_highest": "a rearrangement on the way", "film's_change": {"furthest_move": "O by 2.04 Å", "move_over_0.5_Å": "11 O and 2 In", "bonds_broken": "8 In–O", "bonds_made": "8 In–O"}, "saddle": {"its_unstable_mode_moves_most": "In", "moving_O's_metals": "Zn at 1.94 Å (4 O), In at 2.04 Å (5 O), In at 2.51 Å (5 O), In at 2.51 Å (5 O)", "atoms_within_3.5_Å_of_the_moving_O_xyz": "O 0.00 0.00 0.00; Zn -1.67 0.99 0.02; In 1.18 -0.49 -1.59; In 1.06 1.87 1.29; In -0.35 -2.45 0.40; O -0.92 2.44 1.17; O 1.33 -2.51 -0.88; O -2.64 -0.03 1.39; O 3.03 -0.24 -0.31; O 2.05 0.48 2.31; O -0.45 -2.04 2.39; O -1.80 -2.44 -1.06; O -2.16 1.94 -1.65; O -0.37 -0.30 -3.31; In -2.30 -0.54 -2.44", "imaginary_wavenumber_cm⁻¹": 90}, "end": {"metals_about_the_emptied_site": "In3Zn"}, "end_over_the_start_eV": {"r²SCAN": 1.2, "HSE06": 1.26, "DD-PBE0": 1.28, "HISS": 1.47, "HSE06, relaxed": 1.24}, "barrier_eV": {"r²SCAN": 1.41, "HSE06": 1.43, "DD-PBE0": 1.44, "HISS": 1.58, "HSE06, relaxed": 1.41}, "barrier's_range_across_methods": {"eV": 0.18, "percent_of_their_mean": 12}, "zero-point_change_eV": -0.01, "other_saddles_that_slow_it": [{"over_r²SCAN's_highest_eV": {"r²SCAN": -0.04, "HSE06": -0.1, "DD-PBE0": -0.1, "HISS": -0.17}, "imaginary_wavenumber_cm⁻¹": 62, "zero-point_change_eV": 0.01, "prefactor_THz": {"100 °C": 6.4, "250 °C": 7.1, "400 °C": 7.5}}], "rates": {"100 °C": {"prefactor_THz": 7.9, "log10_of_the_rate_per_second": {"r²SCAN": -6.2, "HSE06": -6.4, "DD-PBE0": -6.6, "HISS": -8.5, "HSE06, relaxed": -6.2}, "range_in_decades": 2.3}, "250 °C": {"prefactor_THz": 8.1, "log10_of_the_rate_per_second": {"r²SCAN": -0.8, "HSE06": -0.9, "DD-PBE0": -1.0, "HISS": -2.3, "HSE06, relaxed": -0.7}, "range_in_decades": 1.6}, "400 °C": {"prefactor_THz": 8.2, "log10_of_the_rate_per_second": {"r²SCAN": 2.2, "HSE06": 2.2, "DD-PBE0": 2.1, "HISS": 1.0, "HSE06, relaxed": 2.3}, "range_in_decades": 1.2}}, "notes": ["Its rates count the other saddle given too, while the barrier and the prefactor beside them are those of r²SCAN's highest alone. A height over it is from single points at both saddles, as the search left them, with spin tested only at a narrow gap. Relaxed HSE06 takes HSE06's."]}]}, {"charge": "0", "start": {"vacant_O_site_in_the_perfect_film": {"its_metals_(and_how_many_O_each_has)": "Ga at 1.87 Å (4 O), In at 2.19 Å (6 O), In at 2.31 Å (5 O)", "Bader_charge_e": -1.31, "electron's_potential_energy_over_the_mean_at_O_eV": 0.06}, "trapped_electrons": {"of_the_highest_filled_level": "Ga with 3 O has 24% (and gains 0.68 e), In with 5 O has 12% (and gains 0.35 e)", "closest_of_those_metals": "Ga–In at 3.31 Å, against 3.49 in the perfect film"}}, "search": "13 relaxations at neighbouring places, 11 NEBs and 16 saddles", "ionising": "It can give electrons to the conduction band. In r²SCAN the lowest such way found has its top 0.05 eV over the start. That is only an upper bound, and has no rate, since the band lies well over its true edge at this k-point.", "hops": "None with a converged saddle and its electrons trapped all the way was found within about 3.5 eV, which doesn't show that there is none."}], "note_on_the_runs": "A run of rough relaxations has up to four, with the time of all and the steps of the longest.", "run_times": ["rough r²SCAN relaxations of a search, in our DFT code, 13 runs (176 atoms): 62 to 561 s each on 8 vCPUs (AMD EPYC).", "rough r²SCAN bands, with their saddles and descents, in our DFT code, 91 runs (176 atoms): 79 to 2,595 s each on 8 vCPUs (AMD EPYC, Intel Xeon).", "r²SCAN saddle search and single point, in our DFT code, 4 runs (176 atoms): 265 to 1,017 s each on 8 vCPUs (AMD EPYC, Intel Xeon).", "single points in HSE06, DD-PBE0, HISS, with the search for lower states, in our DFT code, 6 runs (176 atoms): 42 to 88 s each on one H100.", "HSE06 saddle search and single point, in our DFT code, 3 runs (176 atoms): 34 to 103 s each on one H100.", "r²SCAN relaxation and single point, in our DFT code, 3 runs (176 atoms): 197 to 583 s each on 8 vCPUs (AMD EPYC, Intel Xeon).", "HSE06 relaxation and single point, in our DFT code, 3 runs (176 atoms): 25 to 37 s each on one H100.", "the whole cell's rough r²SCAN force constants, by finite differences, in our DFT code, 6 runs (176 atoms): 216 to 236 s each on one H100.", "single points in r²SCAN, HSE06, DD-PBE0, HISS, with the search for lower states, in our DFT code, 4 runs (176 atoms): 46 to 54 s each on one H100."]}